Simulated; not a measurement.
{"series": "Ordered monolayers: R = dodecyl; bare CoSi₂(111), ending in a Si–Co–Si trilayer; 4.10 molecules per nm²", "what_changes": "the head", "about": "These values are gathered from the members' own records, and the series may have further members that aren't given here. A pair of members is compared in the methods that have both. The methods disagree on it if two put it in opposite orders, each by more than any stated margin, and it's otherwise too close to tell if one is within that margin. Signs are counted likewise. A percentage is null where the mean size is within the margin. Agreement between methods doesn't show that they're right.", "quantities": [{"quantity": "the energy of the equation, per molecule, in eV", "methods_and_checks": ["Plane-wave PAW DFT in VASP 6.6.1, at 0 K with no vibrations. rev-vdW-DF2 relaxed the structures, and r²SCAN+rVV10, optB88-vdW and BEEF-vdW are single points on those. These calculations missed our marks against measured monolayers, as their changes of work function are off by 69 to 87%, mostly too negative, and their energies are unchecked. A second, harder search of 55 random layers found a packing over 0.1 eV lower for 3 of them, by up to 0.3 eV (16%). It moved their changes of work function, which depend strongly on the packing, by about 0.14 eV (12%) on average, and by up to 1.6 eV."], "members": [{"member": "R–COOH → RCOO* + ½ H₂", "rev-vdW-DF2": -2.17, "r²SCAN+rVV10": -2.36, "optB88-vdW": -2.54, "BEEF-vdW": -1.91}, {"member": "R–NH₂ → RNH₂*", "note": "Not every molecule has a bond to the face, going by distances.", "rev-vdW-DF2": -1.68, "r²SCAN+rVV10": -1.78, "optB88-vdW": -2.05, "BEEF-vdW": -1.34}, {"member": "R–PO(OH)₂ → RPO₃H* + ½ H₂", "note": "A proton has passed between the cell's heads, which hold 0 and 2 acidic H, so the equation gives only their average form. One of the face's Co has moved by 1.2 Å under the layer, and the values include that change of the face.", "rev-vdW-DF2": -2.97, "r²SCAN+rVV10": -3.35, "optB88-vdW": -3.28, "BEEF-vdW": -2.47}, {"member": "R–SH → RS* + ½ H₂", "rev-vdW-DF2": -2.28, "r²SCAN+rVV10": -2.47, "optB88-vdW": -2.58, "BEEF-vdW": -1.69}], "agreement": {"margin": 0.1, "all methods": {"on_each_member's_sign": {"agree": 4, "disagree": 0}, "on_each_pair's_order": {"agree": 5, "disagree": 1}}, "r²SCAN+rVV10 against rev-vdW-DF2": {"on_each_member's_sign": {"agree": 4, "disagree": 0}, "on_each_pair's_order": {"agree": 6, "disagree": 0}, "mean_difference": -0.215, "mean_absolute_difference_as_percent_of_the_mean_size": 9.5, "mean_absolute_difference_in_changes_between_members_as_percent_of_their_mean_size": 21.1}, "optB88-vdW against rev-vdW-DF2": {"on_each_member's_sign": {"agree": 4, "disagree": 0}, "on_each_pair's_order": {"agree": 5, "disagree": 0, "too_close_to_tell": 1}, "mean_difference": -0.337, "mean_absolute_difference_as_percent_of_the_mean_size": 14.8, "mean_absolute_difference_in_changes_between_members_as_percent_of_their_mean_size": 6.8}, "BEEF-vdW against rev-vdW-DF2": {"on_each_member's_sign": {"agree": 4, "disagree": 0}, "on_each_pair's_order": {"agree": 5, "disagree": 1}, "mean_difference": 0.422, "mean_absolute_difference_as_percent_of_the_mean_size": 18.6, "mean_absolute_difference_in_changes_between_members_as_percent_of_their_mean_size": 28.9}}}, {"quantity": "the change of work function, in eV", "methods_and_checks": ["Plane-wave PAW DFT in VASP 6.6.1, at 0 K with no vibrations. rev-vdW-DF2 relaxed the structures, and r²SCAN+rVV10, optB88-vdW and BEEF-vdW are single points on those. These calculations missed our marks against measured monolayers, as their changes of work function are off by 69 to 87%, mostly too negative, and their energies are unchecked. A second, harder search of 55 random layers found a packing over 0.1 eV lower for 3 of them, by up to 0.3 eV (16%). It moved their changes of work function, which depend strongly on the packing, by about 0.14 eV (12%) on average, and by up to 1.6 eV."], "members": [{"member": "R–COOH → RCOO* + ½ H₂", "rev-vdW-DF2": -2.59, "r²SCAN+rVV10": -2.85, "optB88-vdW": -2.56, "BEEF-vdW": -2.55}, {"member": "R–NH₂ → RNH₂*", "note": "Not every molecule has a bond to the face, going by distances.", "rev-vdW-DF2": -2.39, "r²SCAN+rVV10": -2.51, "optB88-vdW": -2.4, "BEEF-vdW": -2.4}, {"member": "R–PO(OH)₂ → RPO₃H* + ½ H₂", "note": "A proton has passed between the cell's heads, which hold 0 and 2 acidic H, so the equation gives only their average form. One of the face's Co has moved by 1.2 Å under the layer, and the values include that change of the face.", "rev-vdW-DF2": -3.07, "r²SCAN+rVV10": -3.31, "optB88-vdW": -3.07, "BEEF-vdW": -3.07}, {"member": "R–SH → RS* + ½ H₂", "rev-vdW-DF2": -1.67, "r²SCAN+rVV10": -1.8, "optB88-vdW": -1.64, "BEEF-vdW": -1.62}], "agreement": {"margin": 0.3, "all methods": {"on_each_member's_sign": {"agree": 4, "disagree": 0}, "on_each_pair's_order": {"agree": 5, "disagree": 0, "too_close_to_tell": 1}}, "r²SCAN+rVV10 against rev-vdW-DF2": {"on_each_member's_sign": {"agree": 4, "disagree": 0}, "on_each_pair's_order": {"agree": 5, "disagree": 0, "too_close_to_tell": 1}, "mean_difference": -0.188, "mean_absolute_difference_as_percent_of_the_mean_size": 7.7, "mean_absolute_difference_in_changes_between_members_as_percent_of_their_mean_size": 12.0}, "optB88-vdW against rev-vdW-DF2": {"on_each_member's_sign": {"agree": 4, "disagree": 0}, "on_each_pair's_order": {"agree": 5, "disagree": 0, "too_close_to_tell": 1}, "mean_difference": 0.0125, "mean_absolute_difference_as_percent_of_the_mean_size": 0.7, "mean_absolute_difference_in_changes_between_members_as_percent_of_their_mean_size": 3.4}, "BEEF-vdW against rev-vdW-DF2": {"on_each_member's_sign": {"agree": 4, "disagree": 0}, "on_each_pair's_order": {"agree": 5, "disagree": 0, "too_close_to_tell": 1}, "mean_difference": 0.02, "mean_absolute_difference_as_percent_of_the_mean_size": 1.0, "mean_absolute_difference_in_changes_between_members_as_percent_of_their_mean_size": 5.0}}}]}